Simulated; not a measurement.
{"subject": "Segregation of Mg to the Σ3 (112)[1-10] symmetric tilt boundary of W (bcc)", "series": ["Guests at the Σ3 (112)[1-10] symmetric tilt boundary of W (bcc), in which the guest changes", "Mg at the grain boundaries of W (bcc), in which the boundary changes", "Mg at the Σ3 (112)[1-10] symmetric tilt boundary of bcc metals, in which the host changes"], "method": "Plane-wave PAW r²SCAN, at a cutoff of 330 eV, with no spin–orbit coupling, zero-point energy or entropy. The periodic cell has 120 sites and one guest for every 0.74 nm² of the boundary, 9.0 Å from its images. Its size is fixed, and its second boundary, whose atoms are held, is 13.0 Å away. The learned potential PET-MAD proposed forms at the boundary from 18 starts. r²SCAN relaxed 3 of those forms, mostly the likeliest to be lowest. The perfect crystal, in a cell of 128 sites, was searched likewise. The starts had the guest both on sites and in holes, and an atom that it replaces goes to the perfect crystal. A guest beside a vacancy wasn't tried, and a large one may lie lower there. Relaxations ran to 0.015 eV/Å, looser than the program's default, on 6 k-points with a Gaussian smearing of 0.25 eV. Each energy is a single point on 30 k-points, at a smearing of 0.15 eV, with a search for lower electronic states, extrapolated to no smearing. In those the program solves a few k-points and interpolates to the rest, which isn't its default, and the search's trials take a coarser mesh. The other cells' meshes are about as dense. The other methods are such single points on r²SCAN's lowest structures, scaled to their own volume of W: PBEsol (330 eV, lengths × 0.9952) and RPBE (330 eV, lengths × 1.0091). Neighbours are an element's atoms up to 1.25 times as far as its nearest. A segregation energy is a form's energy less that of the guest's lowest form in the perfect crystal, so a negative one means that the boundary binds it. Whether the guest would dissolve or precipitate isn't tested.", "known_errors": "In our tests on 14 cases in metals, twice the area moved the lowest segregation energy by 0.04 eV on average (6% of the mean size, and at most 0.20 eV), and the change in the work of separation by 0.05 eV on average (5% of the mean size, and at most 0.39 eV). Harder searches on other potentials found a form over 0.05 eV lower, in the bulk or at the boundary, in none of 40 random cases, and on the faces in 1 of 40.", "lab_check": "This sort missed its lab check, of segregation energies in metals. Differences between guests' enthalpies in one metal were off by 0.43 eV, or 139% of their measured size. The median of three of our higher-energy boundaries stood for a polycrystal. Ours is the lowest site's energy at 0 K, while a measurement is made hot, and averages over many sites.", "clean_boundary": {"method": "r²SCAN", "crystal": "bcc", "sigma": 3, "disorientation_deg": 60.0, "energy_J_m2": 0.831, "excess_volume_A": 0.09, "work_of_separation_J_m2": 6.65, "roomiest_hole_radius_A": 1.97, "roomiest_hole_radius_in_the_bulk_A": 1.77, "repeat_in_coincidence_cells": 1, "found_by": "A search of 3,727 trials on interatomic potentials, ranked by the learned PET-MAD, varied the grains' slide, the boundary's number of atoms and its repeat, at the crystal's composition. r²SCAN relaxed the lowest candidates, and this is the lowest of those that ended soundly, or the simplest that ties with it."}, "in_the_perfect_crystal": [{"form": "in place of W", "r²SCAN": {"site_without_the_guest": {"neighbours": "14 W at a mean 2.92 Å", "Voronoi_volume_A3": 15.9}, "guest_to_neighbours_A": {"W": [2.78, 2.78, 2.78, 2.78, 2.78, 2.78, 2.78, 2.78, 3.14, 3.14, 3.14, 3.14, 3.14, 3.14]}, "guest_Voronoi_volume_A3": 16.3, "largest_move_of_the_host_A": 0.04, "guest_Bader_charge_e": 1.59}}], "at_the_boundary": [{"form": "in place of W, 1.4 Å from the plane", "such_places_per_nm2": 16.26, "r²SCAN": {"site_without_the_guest": {"neighbours": "13 W at a mean 2.91 Å", "Voronoi_volume_A3": 16.2}, "guest_to_neighbours_A": {"W": [2.72, 2.75, 2.75, 2.77, 2.78, 2.82, 2.85, 2.85, 3.09, 3.13, 3.13, 3.15, 3.15]}, "guest_Voronoi_volume_A3": 16.6, "largest_move_of_the_host_A": 0.09, "guest_Bader_charge_e": 1.58, "segregation_energy_eV": -0.12}}, {"form": "in place of W, on the plane (the roomiest site)", "such_places_per_nm2": 8.13, "r²SCAN": {"site_without_the_guest": {"neighbours": "14 W at a mean 2.96 Å", "Voronoi_volume_A3": 16.5}, "guest_to_neighbours_A": {"W": [2.78, 2.79, 2.79, 2.82, 2.83, 2.83, 2.83, 2.84, 3.13, 3.13, 3.14, 3.14, 3.22, 3.23]}, "guest_Voronoi_volume_A3": 16.9, "largest_move_of_the_host_A": 0.09, "guest_Bader_charge_e": 1.59, "segregation_energy_eV": 0.13}}, {"form": "in place of W, 2.6 Å from the plane (the tightest site)", "such_places_per_nm2": 16.26, "r²SCAN": {"site_without_the_guest": {"neighbours": "14 W at a mean 2.93 Å", "Voronoi_volume_A3": 15.9}, "guest_to_neighbours_A": {"W": [2.77, 2.78, 2.78, 2.78, 2.79, 2.79, 2.79, 2.81, 3.12, 3.12, 3.13, 3.13, 3.15, 3.18]}, "guest_Voronoi_volume_A3": 16.4, "largest_move_of_the_host_A": 0.07, "guest_Bader_charge_e": 1.59, "segregation_energy_eV": 0.15}}], "lowest_form": {"segregation_energy_eV": {"r²SCAN": -0.12, "PBEsol": -0.04, "RPBE": -0.07}, "agreement": "In r²SCAN and RPBE the boundary binds the guest. In PBEsol the value is within 0.05 eV of zero. They span 0.08 eV, or 67% of the largest."}, "cohesion": {"method": "The cell is parted at the weakest cut that was found for the clean boundary (others may be as weak) by 13 Å of vacuum, with a dipole correction, and relaxed. The change in the work of separation is the guest's energy on the faces less that in its lowest form at the boundary (Rice and Wang's measure), so a positive one strengthens it and a negative one embrittles it. This is ideal brittle parting, with no plasticity, and it matters only as far as the guest gathers there. r²SCAN relaxed 2 of the potential's forms on the faces.", "lab_check": "This sort passed its lab check, of the sign of a guest's effect on cohesion in metals. Most of those measurements are loose, and the size of the change is unchecked.", "with_the_guest_in_its_lowest_form_on_or_just_under_either_face": {"form": "added, 1.5 Å beyond the outermost plane of a face", "r²SCAN": {"guest_to_neighbours_A": {"W": [2.81, 2.89, 2.9, 3.22, 3.22, 3.23]}, "largest_move_of_the_host_A": 0.05, "guest_Bader_charge_e": 1.26, "change_in_work_function_eV": -0.33, "segregation_energy_eV": -2.18}, "change_in_work_of_separation_eV_per_guest": {"r²SCAN": -2.06, "PBEsol": -2.15, "RPBE": -1.93}, "at_this_coverage": {"r²SCAN": {"J_m2": -0.45, "percent_of_the_clean_work": -6.7}}, "agreement": "The methods agree on the sign. In r²SCAN, PBEsol and RPBE it lowers the work of separation of the boundary. They span 0.22 eV, or 10% of the largest."}, "with_the_guest_left_where_that_cut_finds_it": {"form": "in place of W, 0.4 Å beyond the outermost plane of a face", "r²SCAN": {"site_without_the_guest": {"neighbours": "8 W at a mean 2.82 Å"}, "guest_off_that_site_A": 0.39, "guest_to_neighbours_A": {"W": [2.88, 2.9, 2.92, 2.92, 2.92, 3.15, 3.15, 3.39]}, "largest_move_of_the_host_A": 0.15, "guest_Bader_charge_e": 1.41, "change_in_work_function_eV": -0.16, "segregation_energy_eV": -1.82}, "change_in_work_of_separation_eV_per_guest": {"r²SCAN": -1.7, "PBEsol": -1.79, "RPBE": -1.59}, "at_this_coverage": {"r²SCAN": {"J_m2": -0.37, "percent_of_the_clean_work": -5.5}}, "agreement": "The methods agree on the sign. In r²SCAN, PBEsol and RPBE it lowers the work of this parting, which isn't the easiest. They span 0.20 eV, or 11% of the largest."}}, "structure": {"about": "The lowest form at the boundary, relaxed in r²SCAN, in Å, from the guest outwards. The boundary is normal to z.", "cell": [[8.963, 0.0, 0.0], [4.482, 8.233, 0.0], [0.0, 0.0, 26.052]], "atoms": "Mg 0.00 0.00 0.00; W 0.00 -0.09 2.72; W 2.27 0.88 -1.28; W -2.27 0.88 -1.28; W 0.00 -0.96 -2.59; W 0.00 2.78 -0.01; W 0.00 -2.82 0.00; W 2.27 -1.01 1.39; W -2.27 -1.01 1.39; W 0.00 1.77 -2.53; W 2.23 1.74 1.34; W -2.23 1.74 1.34; W 2.21 -1.86 -1.25; W -2.21 -1.86 -1.25; W 0.00 2.65 2.73; W 0.00 -2.82 2.74; W 2.24 3.62 -1.28; W -2.24 3.62 -1.28; W 2.25 -0.04 -3.86; W -2.25 -0.04 -3.86; W -4.48 -0.04 -0.02; W 0.00 -3.70 -2.56; W 2.24 -3.74 1.38; W -2.24 -3.74 1.38; W 2.24 0.83 4.00; W -2.24 0.83 4.00; W 2.25 -1.92 4.00; W -2.25 -1.92 4.00; W 2.23 2.71 -3.86; W -2.24 2.71 -3.86; W 0.00 0.87 -5.15; W 4.48 2.73 0.00; W -4.48 -0.08 2.73; W -4.48 -0.96 -2.57; W 2.24 -2.79 -3.86; W -2.25 -2.79 -3.86; W -4.48 -2.77 0.00; W 0.00 -0.98 5.28; W 4.48 1.80 -2.57; W 0.00 -1.87 -5.15; W 0.00 1.76 5.29; W 2.24 3.57 4.00; W -2.24 3.57 4.00; W 4.48 2.66 2.73; W -4.48 -2.83 2.74; W 0.00 3.61 -5.14; W -4.48 -3.68 -2.57; W 0.00 -3.73 5.29; W 4.48 0.87 -5.15; W 2.24 -0.96 -6.44; W -2.24 -0.96 -6.44; W 2.24 -0.07 6.58; W -2.24 -0.07 6.58; W -4.48 -0.98 5.29; W 2.24 1.78 -6.45; W -2.24 1.78 -6.45; W -4.48 -1.88 -5.15; W 4.48 1.76 5.29; W 2.24 2.68 6.58; W -2.24 2.68 6.58; W 2.24 -2.81 6.58; W -2.24 -2.81 6.58; W 4.48 3.61 -5.15; W 0.00 -0.06 -7.73; W 2.24 -3.71 -6.45; W -2.24 -3.71 -6.45; W -4.48 -3.73 5.30; W 0.00 0.84 7.87; W 0.00 -1.90 7.88; W 0.00 2.69 -7.73; W 0.00 -2.80 -7.73; W 0.00 3.59 7.87; W -4.48 -0.06 -7.73; W 4.48 0.85 7.87; W -4.48 -1.90 7.88; W 4.48 2.69 -7.73; W 2.24 0.87 -9.03; W -2.24 0.87 -9.03; W -4.48 -2.80 -7.73; W 2.24 -0.98 9.17; W 2.24 -1.88 -9.03; W -2.24 -0.98 9.17; W -2.24 -1.88 -9.03; W 2.24 1.76 9.17; W -2.24 1.76 9.17; W 4.48 3.59 7.87; W 2.24 3.61 -9.03; W -2.24 3.61 -9.03; W 2.24 -3.73 9.17; W -2.24 -3.73 9.17; W 0.00 -0.97 -10.29; W 0.00 1.77 -10.29; W 0.00 -0.07 10.46; W 0.00 2.67 10.46; W 0.00 -2.81 10.46; W 0.00 -3.72 -10.29; W -4.48 -0.97 -10.29; W 4.48 1.77 -10.29; W -4.48 -0.07 10.46; W 4.48 2.67 10.46; W -4.48 -2.81 10.46; W -4.48 -3.72 -10.29; W 2.24 -0.04 -11.66; W -2.24 -0.04 -11.66; W 2.24 0.86 11.76; W -2.24 0.86 11.76; W 2.24 -1.88 11.76; W -2.24 -1.88 11.76; W 2.24 2.71 -11.66; W -2.24 2.71 -11.66; W 2.24 -2.78 -11.66; W -2.24 -2.78 -11.66; W 2.24 3.61 11.76; W -2.24 3.61 11.76; W 0.00 -0.97 13.02; W 0.00 1.77 13.02; W 0.00 -3.72 13.02; W -4.48 -0.97 13.02; W 4.48 1.77 13.02; W -4.48 -3.72 13.02"}, "run_times": ["relaxations with the learned potential PET-MAD, which propose the guest's sites, 3 runs (120 to 128 atoms): 76 to 116 s each on 16 vCPUs (AMD EPYC, Intel Xeon).", "r²SCAN relaxation, 13 runs (120 to 129 atoms): 111 to 1,291 s each on 8 vCPUs (AMD EPYC, Intel Xeon).", "r²SCAN single point, with a search for lower electronic states, in the DFT code (128 atoms): 31 s on one H200.", "r²SCAN single point, with a search for lower electronic states, in the DFT code, 8 runs (120 to 128 atoms): 385 to 1,635 s each on 16 vCPUs (AMD EPYC, Intel Xeon).", "PBEsol stresses of the perfect crystal, for its lattice, in the DFT code (1 atoms): 4 s on 16 vCPUs (AMD EPYC).", "PBEsol single point, with a search for lower electronic states, in the DFT code, 3 runs (120 to 128 atoms): 179 to 298 s each on 16 vCPUs (AMD EPYC, Intel Xeon, Intel Xeon 6975P-C).", "PBEsol single point, with a search for lower electronic states, in the DFT code, 2 runs (120 to 128 atoms): 14 to 28 s each on one H200.", "RPBE stresses of the perfect crystal, for its lattice, in the DFT code (1 atoms): 5 s on 16 vCPUs (AMD EPYC).", "RPBE single point, with a search for lower electronic states, in the DFT code, 3 runs (120 to 128 atoms): 219 to 256 s each on 16 vCPUs (AMD EPYC, Intel Xeon).", "RPBE single point, with a search for lower electronic states, in the DFT code, 2 runs (120 to 128 atoms): 12 to 31 s each on one H200.", "PBEsol single point, with a search for lower electronic states, in the DFT code, 2 runs (120 to 121 atoms): 29 to 35 s each on one H100.", "RPBE single point, with a search for lower electronic states, in the DFT code, 2 runs (120 to 121 atoms): 34 to 37 s each on one H100."]}